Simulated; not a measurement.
{"material": "Cmcm NbB(111) on P6₃mc InN(10-10)", "family": "metals on semiconductors and insulators", "design": {"substrate": "InN", "film": "NbB", "fit": 1}, "method": "One abrupt interface between two stoichiometric slabs in vacuum, at 0 K, with the film strained to the substrate. Indices are on the axes of each space group's standard setting. Each crystal was relaxed beforehand in r²SCAN+rVV10 in VASP. The learned potential PET-MAD ranked its faces and endings, and with D3 chose the arrangement, and but for magnetic metals and some other magnets set the film's thinning and inner displacements and each slab's far face, which DFT holds as they are. r²SCAN+rVV10 in our DFT code (PAW, 480 eV, dipole correction) relaxed up to 6 Å on each side of the interface, and the same atoms of each slab alone, for up to three pairs of endings. The values are those of the pair with the highest work of separation less the cost of its two cuts, which is the potential's less what the bare slabs gain in DFT. Band edges are those of the unstrained bulk crystals in HSE06, plus any spin–orbit shift from r²SCAN in VASP, lined up by the atoms' potentials in each slab's middle, and followed to the interface along any field there.", "check_against_measurements": {"summary": "The barriers were compared with published measurements on 249 pairs, whatever face was measured and with a pair's two barriers related by its measured gap, and were 0.45 eV off for electrons and 0.53 for holes (root mean square), with the largest misses on wide gaps. Their differences between two substrates under one metal beat predicting none, though for electrons only narrowly without the gaps of over 5 eV, but those between two metals on one substrate didn't: they were 0.44 eV off against 0.38, though 70% of those measured at 0.2 eV or more had the right sign. The works were compared with those of 62 pairs, mostly from liquid drops on ceramics or glass and then raised by 28% (the median by which the solid metals' calculated surface energies exceed their liquids' measured surface tensions), and were 0.76 J/m² too high on average, most of all on nitrides, SiC and diamond, and their differences were worse than predicting none (1.04 against 0.54 J/m²). The dipole is unchecked. Where two metals' barriers were calculated to differ by 0.65 eV or more, the measured difference was typically a third of that, so a ranking of metals is the calculation's, and may not hold in real contacts. The 25 electron barriers that were calculated at 0.6 eV or less, with 1.5 eV or more for holes, were 0.5 eV too low on average. About a fifth of the library was added after this comparison: most of its magnets, ordered alloys and semimetals, every crystal of over 24 atoms, and those with Pr, Nd or a noble gas. Eleven electron barriers with those metals, seven of them Cr's, were then 0.77 eV off, or 0.43 without Cr on BN, which was 2.2 eV too low. Three more were stopped unfinished.", "properties": {"electron barrier": {"bar": "missed, with an error in a change of substrate of 0.63 eV, against a bar of 0.40 and 1.31 for predicting no change", "least_change_taken_as_resolved": "0.65 eV"}, "hole barrier": {"bar": "missed, with an error in a change of substrate of 0.80 eV, against a bar of 0.40 and 1.71 for predicting no change", "least_change_taken_as_resolved": "0.8 eV"}}, "failed": {"a barrier's change between two metals on one substrate": "an error of 0.44 eV, against a bar of 0.40 and 0.38 for predicting no change", "work of separation": "an error in a change of 1.04 J/m², against a bar of 0.45 and 0.54 for predicting no change"}}, "known_limit": "Against measurements of liquid metals on crystals with a gap, this method's works of separation did worse than predicting no change. They are those of ideal, clean faces, and can be many times the measured ones, above all on diamond, SiC and nitrides.", "warnings": ["Nothing tests how far the two crystals would react in time, or whether this interface could be grown. Other faces, endings or oxygen contents can give very different values."], "caution": "Some of these results are doubtful; see the notes after them.", "substrate": {"formula": "InN", "space_group": "P6_3mc", "lattice_lengths_A": [3.54, 3.54, 5.723], "face": "(10-10)", "cells_in_the_ending": 1, "outer_planes_before_relaxing": "InN, InN at 1.0 Å", "on_the_relaxed_bare_face": "each element's outermost atom lies at a depth of 0.0 Å for N and 0.3 Å for In", "hse06_gap_eV": 0.68, "r2scan_rvv10_gap_without_spin_orbit_coupling_eV": 0.04, "spin_orbit_coupling_included": true, "bare_ionisation_energy_eV": 5.89, "bare_electron_affinity_eV": 5.21}, "film": {"formula": "NbB", "space_group": "Cmcm", "lattice_lengths_A": [3.292, 8.725, 3.164], "face": "(111)", "cells_in_the_ending": 1, "outer_planes_before_relaxing": "NbB, NbB at 0.7 Å, NbB at 2.3 Å, NbB at 3.0 Å", "on_the_relaxed_bare_face": "each element's outermost atom lies at a depth of 0.0 Å for B and 0.1 Å for Nb", "note": "The lattice lengths are the unstrained crystal's, and the bare levels the strained film's.", "bare_work_function_eV": 4.23}, "fit": "2 cells of NbB(111) on 2 of InN(10-10), with [11-2] along [0001], in 40.5 Å² and 112 atoms; the film is strained by +1.8% and −3.4% in the plane and +0.4% along its normal", "values": {"electron_barrier_eV": -0.52, "hole_barrier_eV": 1.2, "work_of_separation_J_per_m2": 3.07, "shortest_distance_across_A": 1.43, "interface_dipole_eV": -0.47}, "standard_errors": {"electron_barrier_eV": 0.52, "hole_barrier_eV": 0.52, "interface_dipole_eV": 0.52}, "definitions": {"electron_barrier_eV": "The substrate's conduction edge less the Fermi level.", "hole_barrier_eV": "The Fermi level less the substrate's valence edge.", "work_of_separation_J_per_m2": "The energy to part the interface into two relaxed slabs, with the film still strained.", "shortest_distance_across_A": "The shortest distance between an atom of the substrate and one of the film.", "interface_dipole_eV": "How far joining raises the film's levels against the substrate's, from where a common vacuum level puts them.", "standard_errors": "Rough allowances for tied endings, a field in a slab, charge in r²SCAN's bands or a semimetal's gap on the k-mesh. They aren't statistical, and leave out the method's own error."}, "search": ["the learned potential PET-MAD, with D3's dispersion, relaxed 32 placings, and has a work of separation of 3.11 J/m² for this one", "InN ends, before relaxing and in one cell of its face, in InN, InN at 1.0 Å", "NbB ends, before relaxing and in one cell of its face, in NbB, NbB at 0.7 Å, NbB at 2.3 Å, NbB at 3.0 Å"], "other_endings": [], "bonding": "shortest distance across 1.43 Å (B–N, the film's atom first); contacts within 1.17 times their covalent radii and 0.7 Å of both atoms' shortest: B–N 2.5 per nm² at 1.43 Å, Nb–N 4.9 per nm² at 2.02–2.10 Å, Nb–In 2.5 per nm² at 3.01 Å", "structure": {"cell_A": [[0.0, 5.723, 0.0], [-7.081, 0.0, 0.0], [0.0, 0.0, 50.4]], "symbols": "In N In N In N In N In N In N In N In N In N In N In N In N In N In N In N In N In N In N In N In N In N In N In N In N In N In N In N In N In N In N In N In N B Nb Nb B B Nb Nb B B Nb Nb B B Nb Nb B B Nb Nb B B Nb Nb B B Nb Nb B B Nb Nb B B Nb Nb B B Nb Nb B B Nb Nb B B Nb Nb B", "substrate_atoms": 64, "positions_from_the_learned_potential_A": [[-1.77, 5.55, 7.32], [-1.77, 3.54, 7.03], [-3.54, 2.88, 7.96], [-3.54, 0.72, 8.05], [-0.0, 5.71, 10.15], [-0.0, 3.56, 10.08], [-1.77, 2.89, 11.1], [-1.77, 0.71, 11.11], [-1.77, 0.01, 13.15], [-1.77, 3.57, 13.15], [-3.54, 2.87, 14.18], [-3.54, 0.7, 14.18], [-0.0, 0.01, 16.22], [-0.0, 3.57, 16.22], [-1.77, 2.87, 17.24], [-1.77, 0.7, 17.24], [-1.77, 0.01, 19.29], [-1.77, 3.57, 19.29], [-3.54, 2.87, 20.31], [-3.54, 0.7, 20.31], [-0.0, 0.01, 22.35], [-0.0, 3.57, 22.35], [-1.77, 2.87, 23.37], [-1.77, 0.7, 23.37], [-1.77, 0.02, 25.42], [-1.76, 3.57, 25.41], [-3.54, 2.9, 26.39], [-3.55, 0.73, 26.42], [-0.04, 5.71, 28.56], [-0.03, 3.53, 28.44], [-1.82, 2.5, 29.3], [-0.42, 5.33, 30.84], [-5.31, 5.55, 7.32], [-5.31, 3.54, 7.03], [-0.0, 2.88, 7.96], [-0.0, 0.72, 8.05], [-3.54, 5.71, 10.15], [-3.54, 3.56, 10.08], [-5.31, 2.89, 11.1], [-5.31, 0.71, 11.11], [-5.31, 0.01, 13.15], [-5.31, 3.57, 13.15], [-7.08, 2.87, 14.18], [-7.08, 0.7, 14.18], [-3.54, 0.01, 16.22], [-3.54, 3.57, 16.22], [-5.31, 2.87, 17.24], [-5.31, 0.7, 17.24], [-5.31, 0.01, 19.29], [-5.31, 3.57, 19.29], [-7.08, 2.87, 20.31], [-7.08, 0.7, 20.31], [-3.54, 0.01, 22.35], [-3.54, 3.57, 22.35], [-5.31, 2.87, 23.37], [-5.31, 0.7, 23.37], [-5.32, 0.02, 25.42], [-5.31, 3.58, 25.41], [-7.07, 2.86, 26.41], [-0.0, 0.68, 26.5], [-3.36, 0.13, 28.51], [-3.48, 3.68, 28.44], [-5.28, 3.1, 29.5], [-5.25, 0.83, 29.51], [-2.9, 2.34, 43.37], [-4.3, 0.4, 43.28], [-5.03, 3.23, 42.76], [-2.83, 4.08, 42.71], [-5.09, 1.35, 41.27], [-2.89, 2.2, 41.05], [-3.66, 5.09, 40.62], [-5.0, 3.08, 40.41], [-3.72, 3.21, 39.05], [-5.06, 1.2, 38.86], [-5.84, 4.07, 38.39], [-3.63, 4.93, 38.2], [-5.9, 2.18, 36.84], [-3.7, 3.04, 36.65], [-4.47, 0.18, 36.18], [-5.81, 3.9, 35.98], [-4.53, 4.03, 34.62], [-5.88, 2.01, 34.41], [-3.12, 2.04, 34.01], [-4.46, 0.03, 33.75], [-6.73, 2.96, 32.41], [-4.48, 3.84, 32.26], [-1.69, 3.9, 31.83], [-3.1, 1.92, 31.7], [-6.44, 5.2, 43.37], [-0.76, 3.26, 43.28], [-1.49, 0.37, 42.76], [-6.37, 1.22, 42.71], [-1.55, 4.22, 41.27], [-6.43, 5.07, 41.05], [-0.12, 2.23, 40.62], [-1.46, 0.22, 40.41], [-0.18, 0.35, 39.05], [-1.52, 4.06, 38.86], [-2.3, 1.21, 38.39], [-0.09, 2.07, 38.2], [-2.36, 5.04, 36.84], [-0.16, 0.18, 36.65], [-0.93, 3.05, 36.19], [-2.27, 1.03, 35.99], [-1.0, 1.17, 34.62], [-2.33, 4.89, 34.4], [-6.63, 4.91, 34.0], [-0.9, 2.9, 33.81], [-3.22, 0.19, 32.36], [-1.0, 1.05, 32.23], [-5.25, 0.95, 31.51], [-6.53, 4.53, 31.54]], "relaxed_positions_A": [[-1.77, 5.55, 7.32], [-1.77, 3.54, 7.03], [-3.54, 2.88, 7.96], [-3.54, 0.72, 8.05], [-0.0, 5.71, 10.15], [-0.0, 3.56, 10.08], [-1.77, 2.89, 11.1], [-1.77, 0.71, 11.11], [-1.77, 0.01, 13.15], [-1.77, 3.57, 13.15], [-3.54, 2.87, 14.18], [-3.54, 0.7, 14.18], [0.0, 0.01, 16.22], [0.0, 3.57, 16.22], [-1.77, 2.87, 17.24], [-1.77, 0.7, 17.24], [-1.77, 0.01, 19.29], [-1.77, 3.57, 19.29], [-3.54, 2.87, 20.31], [-3.54, 0.7, 20.31], [0.0, 0.01, 22.35], [0.0, 3.57, 22.35], [-1.77, 2.87, 23.37], [-1.77, 0.7, 23.37], [-1.77, 0.03, 25.43], [-1.75, 3.58, 25.41], [-3.54, 2.92, 26.41], [-3.55, 0.75, 26.41], [-0.06, 5.73, 28.57], [-0.02, 3.55, 28.44], [-1.8, 2.5, 29.31], [-0.41, 5.3, 30.85], [-5.31, 5.55, 7.32], [-5.31, 3.54, 7.03], [0.0, 2.88, 7.96], [-0.0, 0.72, 8.05], [-3.54, 5.71, 10.15], [-3.54, 3.56, 10.08], [-5.31, 2.89, 11.1], [-5.31, 0.71, 11.11], [-5.31, 0.01, 13.15], [-5.31, 3.57, 13.15], [-7.08, 2.87, 14.18], [-7.08, 0.7, 14.18], [-3.54, 0.01, 16.22], [-3.54, 3.57, 16.22], [-5.31, 2.87, 17.24], [-5.31, 0.7, 17.24], [-5.31, 0.01, 19.29], [-5.31, 3.57, 19.29], [-7.08, 2.87, 20.31], [-7.08, 0.7, 20.31], [-3.54, 0.01, 22.35], [-3.54, 3.57, 22.35], [-5.31, 2.87, 23.37], [-5.31, 0.7, 23.37], [-5.32, 0.03, 25.43], [-5.31, 3.58, 25.4], [-7.06, 2.86, 26.41], [0.0, 0.69, 26.49], [-3.39, 0.14, 28.5], [-3.46, 3.7, 28.44], [-5.26, 3.11, 29.48], [-5.26, 0.86, 29.49], [-2.9, 2.32, 43.39], [-4.3, 0.38, 43.3], [-5.03, 3.21, 42.78], [-2.83, 4.06, 42.73], [-5.09, 1.33, 41.29], [-2.89, 2.18, 41.07], [-3.66, 5.07, 40.64], [-5.0, 3.06, 40.43], [-3.72, 3.19, 39.07], [-5.06, 1.18, 38.88], [-5.84, 4.05, 38.41], [-3.63, 4.91, 38.22], [-5.9, 2.16, 36.86], [-3.7, 3.02, 36.67], [-4.47, 0.17, 36.21], [-5.81, 3.89, 35.99], [-4.53, 4.0, 34.66], [-5.89, 1.99, 34.43], [-3.12, 2.02, 34.02], [-4.46, 0.02, 33.77], [-6.74, 2.92, 32.42], [-4.5, 3.81, 32.31], [-1.71, 3.89, 31.88], [-3.13, 1.94, 31.7], [-6.44, 5.18, 43.39], [-0.76, 3.24, 43.3], [-1.49, 0.35, 42.78], [-6.37, 1.2, 42.73], [-1.55, 4.2, 41.29], [-6.43, 5.05, 41.07], [-0.12, 2.21, 40.64], [-1.46, 0.2, 40.43], [-0.18, 0.33, 39.07], [-1.52, 4.04, 38.88], [-2.3, 1.19, 38.41], [-0.09, 2.04, 38.22], [-2.36, 5.02, 36.86], [-0.16, 0.16, 36.67], [-0.92, 3.03, 36.21], [-2.27, 1.02, 36.01], [-1.01, 1.14, 34.65], [-2.34, 4.88, 34.43], [-6.63, 4.88, 34.0], [-0.9, 2.87, 33.83], [-3.23, 0.16, 32.37], [-1.02, 1.02, 32.25], [-5.25, 0.93, 31.51], [-6.52, 4.49, 31.52]], "largest_force_eV_per_A": 0.013}, "notes_on_the_results": {"warnings": ["r²SCAN all but closes InN's gap, so its edges are less sure.", "The Fermi level has reached r²SCAN's own conduction band, whose carriers hold it back, so the barriers are less sure. The edges are read just behind the relaxed atoms.", "A negative barrier's size isn't reliable, since the edges were corrected after the charge had settled, and the k-mesh misses the band's extremum. It means that there is little or no barrier, and that the other is about the gap.", "The joined cell has rearranged, moving an atom of N in InN by 2.2 Å, and another search could end elsewhere.", "The crystals have begun to react or mix, and the values include that. These atoms have lost at least half of their shortest bonds to their own crystal, and are bonded to the other: 1 N of InN (from In to B)."]}, "run_times": ["structure search with the learned potential PET-MAD and D3 (112 atoms): 266 s on 16 vCPUs (AMD EPYC).", "r²SCAN+rVV10 potentials and edges of a bulk crystal in our DFT code (4 atoms): 4 s on 16 vCPUs (AMD EPYC).", "HSE06 band edges of a bulk crystal in our DFT code (4 atoms): 6 s on 16 vCPUs (AMD EPYC).", "r²SCAN+rVV10 relaxation of a slab in our DFT code, 3 runs (48 to 112 atoms): 59 to 288 s each on 16 vCPUs (Intel Xeon).", "r²SCAN+rVV10 single point of a slab in our DFT code, 3 runs (48 to 112 atoms): 46 to 281 s each on 16 vCPUs (Intel Xeon)."]}